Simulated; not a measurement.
{"material": "amorphous Si₆₁Mg₂₉Ti₁₀ oxynitride with 31% N", "family": "silicate, aluminate and oxynitride glasses", "design": {"Al": 0, "Mg": 29, "Sr": 0, "La": 0, "Y": 0, "Sc": 0, "Ta": 0, "Ti": 10, "nitrogen": 31}, "nominal_atomic_percent": {"Si": 24.59, "Mg": 11.69, "Ti": 4.03, "O": 41.18, "N": 18.5}, "method": "One small cell of this glass, which a learned potential quenched from the melt. r²SCAN in the DFT code relaxed the atoms without spin, in a cell whose volume the potential had set, and HSE06 was run on the result. A gap lies between a cell's highest filled and lowest empty levels at Γ, so tail and defect states count. The formation energy is from the elements' crystals and O₂ and N₂ molecules, with no correction. The quench is many orders of magnitude faster than any real melt's, and the glass has no hydrogen or pores, so a deposited film may be denser or lighter. This composition may crystallise, unmix or lose nitrogen when it is really melted.", "check_against_measurements": "None of these values has been checked against measurements.", "atoms_in_the_cell": {"Mg": 9, "N": 14, "O": 32, "Si": 19, "Ti": 3}, "shows_crystalline_order": false, "formation_energy_ev_per_atom": -2.332, "r2scan_gap_ev": 2.085, "hse06_gap_ev": 3.269, "relaxation": {"converged": true, "steps": 7, "energy_change_ev": -0.103, "largest_force_left_ev_per_angstrom": 0.024}, "structure_from_the_learned_potential": {"cubic_cell_side_angstrom": 9.865, "positions_angstrom": {"Mg": [[4.545, 2.382, 2.51], [8.108, 3.038, 8.541], [6.174, 6.89, 5.455], [8.273, 6.139, 7.171], [6.053, 9.463, 3.817], [6.311, 7.282, 1.547], [8.797, 9.113, 7.571], [4.056, 5.336, 0.768], [4.984, 2.068, 8.826]], "N": [[3.905, 5.457, 8.634], [9.224, 4.701, 5.965], [1.214, 2.093, 6.641], [0.32, 6.682, 4.243], [7.09, 9.733, 1.831], [1.678, 4.147, 4.493], [1.778, 6.956, 9.195], [2.927, 9.753, 6.092], [9.367, 2.239, 4.445], [0.076, 9.526, 5.756], [6.686, 2.84, 5.664], [8.573, 7.266, 1.69], [9.116, 9.192, 3.503], [4.002, 7.439, 1.158]], "O": [[9.589, 9.684, 0.721], [8.149, 7.614, 5.763], [7.801, 2.357, 0.458], [5.377, 0.806, 7.181], [6.518, 5.099, 4.579], [4.347, 3.608, 4.101], [3.219, 2.317, 8.426], [3.333, 6.097, 3.529], [1.798, 6.049, 6.558], [0.853, 1.944, 9.407], [7.354, 0.421, 5.14], [1.393, 4.329, 8.403], [3.962, 8.659, 8.418], [5.457, 7.631, 3.353], [3.258, 3.941, 1.98], [4.549, 0.837, 3.845], [8.592, 4.779, 2.899], [6.11, 3.671, 8.461], [2.028, 1.416, 4.116], [5.241, 8.491, 5.907], [6.683, 2.696, 2.553], [5.241, 1.573, 0.807], [0.818, 5.815, 1.638], [6.128, 5.264, 1.236], [6.369, 6.055, 7.331], [0.861, 9.655, 8.142], [4.593, 4.473, 6.377], [8.654, 4.792, 9.781], [8.917, 7.369, 8.54], [2.318, 9.481, 0.396], [2.943, 8.705, 3.517], [7.92, 1.188, 7.564]], "Si": [[3.044, 8.071, 9.72], [8.626, 9.002, 1.88], [1.138, 2.552, 4.944], [1.378, 0.359, 6.658], [3.05, 4.496, 3.491], [0.834, 5.413, 5.381], [9.412, 8.093, 4.823], [6.768, 1.465, 1.385], [3.865, 7.512, 2.859], [8.962, 0.62, 4.607], [5.274, 4.95, 7.814], [2.315, 5.703, 8.128], [9.526, 6.174, 2.695], [0.987, 0.338, 9.711], [5.519, 3.954, 5.185], [3.144, 0.226, 4.379], [6.778, 1.341, 6.421], [1.737, 2.739, 8.204], [4.356, 9.292, 6.957]], "Ti": [[8.183, 3.85, 4.725], [7.532, 4.164, 1.364], [9.794, 6.425, 0.016]]}}, "structure_relaxed_by_dft": {"cubic_cell_side_angstrom": 9.865, "positions_angstrom": {"Mg": [[4.513, 2.374, 2.49], [8.056, 3.056, 8.533], [6.18, 6.878, 5.423], [8.252, 6.172, 7.204], [6.075, 9.486, 3.774], [6.302, 7.299, 1.521], [8.794, 9.136, 7.601], [4.068, 5.315, 0.766], [4.985, 2.048, 8.83]], "N": [[3.919, 5.458, 8.631], [9.206, 4.74, 5.952], [1.23, 2.085, 6.648], [0.338, 6.686, 4.24], [7.099, 9.754, 1.819], [1.674, 4.143, 4.488], [1.763, 6.951, 9.182], [2.932, 9.751, 6.095], [9.356, 2.241, 4.476], [0.069, 9.522, 5.775], [6.677, 2.837, 5.672], [8.597, 7.288, 1.684], [9.111, 9.198, 3.515], [4.006, 7.427, 1.157]], "O": [[9.607, 9.702, 0.724], [8.158, 7.607, 5.759], [7.796, 2.385, 0.448], [5.38, 0.782, 7.18], [6.504, 5.07, 4.59], [4.336, 3.583, 4.089], [3.223, 2.282, 8.44], [3.371, 6.086, 3.541], [1.798, 6.05, 6.552], [0.867, 1.947, 9.422], [7.344, 0.406, 5.148], [1.405, 4.319, 8.375], [3.958, 8.649, 8.421], [5.471, 7.649, 3.344], [3.247, 3.938, 1.971], [4.545, 0.818, 3.837], [8.615, 4.805, 2.909], [6.092, 3.657, 8.458], [2.025, 1.402, 4.113], [5.227, 8.45, 5.914], [6.699, 2.723, 2.545], [5.25, 1.584, 0.816], [0.825, 5.843, 1.621], [6.143, 5.263, 1.241], [6.359, 6.031, 7.299], [0.882, 9.648, 8.148], [4.564, 4.438, 6.38], [8.652, 4.82, 9.749], [8.859, 7.417, 8.596], [2.322, 9.476, 0.411], [2.936, 8.694, 3.523], [7.912, 1.204, 7.574]], "Si": [[3.033, 8.059, 9.722], [8.635, 9.022, 1.88], [1.14, 2.543, 4.953], [1.382, 0.352, 6.667], [3.06, 4.493, 3.482], [0.843, 5.413, 5.376], [9.425, 8.094, 4.827], [6.776, 1.494, 1.378], [3.873, 7.514, 2.864], [8.953, 0.622, 4.638], [5.268, 4.932, 7.791], [2.329, 5.702, 8.129], [9.553, 6.195, 2.691], [1.003, 0.346, 9.71], [5.494, 3.933, 5.185], [3.145, 0.213, 4.382], [6.77, 1.337, 6.423], [1.75, 2.729, 8.215], [4.352, 9.264, 6.955]], "Ti": [[8.167, 3.857, 4.723], [7.536, 4.181, 1.375], [9.786, 6.423, 0.012]]}}, "run_times": ["a learned potential's quench at 7 K/ps in LAMMPS, 4 melts to a run, 4 runs (399 to 402 atoms): 4,578 to 5,306 s each on 4 vCPUs (AMD EPYC).", "a learned potential's quench of 6 small cells in LAMMPS (77 atoms): 271 s on 4 vCPUs (AMD EPYC).", "r²SCAN relaxation, 6 runs (77 to 82 atoms): 26 to 99 s each on 16 vCPUs (AMD EPYC, Intel Xeon).", "r²SCAN single point, 6 runs (77 to 82 atoms): 6 to 14 s each on 16 vCPUs (AMD EPYC, Intel Xeon).", "HSE06 single point, 6 runs (77 to 82 atoms): 15 to 25 s each on 16 vCPUs (AMD EPYC, Intel Xeon)."]}